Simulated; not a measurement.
{"series": "Thermal ALD from MoO2Br2 and O2 and then H2", "what_changes": "the film or its face", "about": "These values are gathered from the members' own records, and the series may have further members that aren't given here. A pair of members is compared in the methods that have both. The methods disagree on it if two put it in opposite orders, each by more than any stated margin, and it's otherwise too close to tell if one is within that margin. Signs are counted likewise. A percentage is null where the mean size is within the margin. Agreement between methods doesn't show that they're right.", "quantities": [{"quantity": "the lowest temperature at which the film grows, limited or not, in K", "methods_and_checks": ["Our own mean-field simulations of thermal ALD on one face of the film, every 25 °C from 50 to 650 °C, with rate constants from plane-wave DFT: rev-vdW-DF2's structures and vibrations, and each functional's single points. Doses are 10 Pa of the precursor for 2 s and 100 Pa of each co-reactant for 10 s. optB88-vdW is close kin to rev-vdW-DF2, and RPBE has no dispersion, which can give a molecule a false barrier to landing. The model has only the film's own surface and buries free carbon only where a quantity says so, so it can miss the decomposition that ends a real window. It assumes that by-products never return, so that an uphill cycle can run, that a dose of Si or B limits itself, and that just one layer of a compound film can react in a cycle, and mixes freely. It also assumes that H and a co-reactant's own species don't crowd the precursor's, though in DFT's layers they do. Many windows rest on that, so a note gives rev-vdW-DF2's value with shared crowding where it differs. Each cycle has its own list of steps, whose choice can change a carbon-bearing precursor's growth hundreds of times, and decide whether there is any. A full layer can jam, since a step's products need their whole size in it, which can give a false lack of growth. Growth can be very sensitive to those sizes: making one residue 7% smaller cut one cycle's a hundredfold, and giving fragments that differ only in H their own sizes, in place of one, moved some onsets by over 200 K, in several functionals alike. Growth counts as the film's where it's near its composition, the precursor doesn't go on depositing with its residues, and no one foreign solid stays favoured, with over one atom a nm² of its foreign elements on the face, through all the doses (in unlimited growth, the precursor's) of the last cycle, or of most of the last ones where they swing. One usually is after some dose, so a real film may be impure. Growth doesn't count as self-limited where a longer dose of the precursor, or of a co-reactant with Al or Zn, was found to raise the deposit steeply, to several layers. All four functionals put every checked deposition from a halide, a carbonyl or RuO4 too far uphill, by about half of its enthalpy's mean size, so a lack of growth, or etching, may be false even where they agree. This model missed our pass mark against published processes (70% of each outcome right, and temperatures within 50 K, better than guessing their median and 75% in order). So did an earlier version, whose cases guided its changes. It ran at its own doses, on flat faces, and is fitted to no case, but wasn't built blind to any. Growth counted, self-limited or not, at any temperature that the paper tried, unless one foreign solid stayed favoured. The figures are rev-vdW-DF2's. Its new cases are too few for a pass. Of 6 processes that grew the metal, it grew it in 3, but all of those are just old cases with one more dose. In 6 that grew an oxide or a nitride, it grew no metal, but nothing else either. For 7 precursors, its temperatures of decomposition were a mean 219 K from the published ones (42% of the absolute temperature; +162 K with its sign), or 120 K (23%; +40 K) if their carbon can become graphite, against 85 K for guessing their median. Many of the published ones are only upper bounds, and one is disputed. On the old cases, which are no test of the changes, it grew the metal in 19 of the 24 that did (RPBE in 4, and rev-vdW-DF2 in 2 if every adsorbate crowds every other), and wrongly in 3 of the 11 that didn't. It was off by 78 K (16%; +58 K) in 18 lowest reported temperatures of growth, against 47 K for guessing, and by 267 K (50%; +255 K) in 8 of decomposition, or 126 K (24%; +37 K) with graphite, against 86 K. Temperatures outside 50 to 650 °C count as those ends, and without graphite 9 of the 15 precursors didn't decompose below 650 °C. Most of the processes that grew the metal burn the ligands of Ru, Rh or Ir, and none confirms the model's growth from a chloride, or of a silicide or an aluminide. The model also missed our pass mark on published processes for Co, Cu, Ni, Pt, W and four nitrides, with no silicide or aluminide among them. They were listed beforehand, but the model was then changed after runs on closely related cycles, and a few weren't calculated. In rev-vdW-DF2 it grew the metal in 13 of 15 that did (7 if every adsorbate crowds every other, and 4 in RPBE), though two of those were only a Cu precursor's own decomposition. The count stayed at 13 until more of nitrogen's steps were added, which made it 14, but that came after these results had been seen, so the gain is no test. It grew the metal in just 2 of 12 more that had been set aside as poorer tests. It grew a conducting nitride in 2 of 10 that did, and only from 450 °C. Of 28 that gave an oxide, another nitride or nothing, it wrongly grew the conductor in 11 (4 with that crowding), and nothing in 14. With O₂ or O₃ as the only co-reactant, all 12 processes of Co, Cu, Ni and W really gave oxides, but it gave the metal in 7. It was off by a mean 122 K (23% of the absolute temperature; +89 K with its sign) in 11 lowest reported temperatures of growth, most of all on the nitrides, against 79 K for guessing their median. In 11 temperatures of decomposition, many only bounds and none on Cu or Ni, it was off by 264 K (51%; +264 K), or 135 K (26%; +84 K) with graphite, against 66 K. Those figures count as 650 °C the 2 that didn't grow below that, and the 7 that didn't decompose (1 with graphite)."], "members": [{"member": "Mo(110)", "note": "None up to 923 K in rev-vdW-DF2, r²SCAN+rVV10, optB88-vdW and RPBE. Near or below the simulated amounts of O*, DFT's layers rebuild the face or react, so their saturation is unsure, and a real face may go on reacting."}, {"member": "Mo(111)", "note": "None up to 923 K in RPBE. With shared crowding, none. The cycles already deposit from 648 K in rev-vdW-DF2 (solid MoO2), 673 K in r²SCAN+rVV10 (solid MoO2) and 723 K in optB88-vdW (solid MoO2), and only the favouring of that solid keeps this from counting. How much of it would form wasn't calculated. At 400 °C rev-vdW-DF2 favours solid MoO2 after MoO2Br2, by 0.28 eV an atom; and MoO2 after O2, by 1.51 eV an atom. The model keeps such atoms on top, for another dose to remove, so a real film may be less pure, or that solid. MoO2 or MoO2Br or MoO3 leaves as fast as its vapour pressure in the model allows at 625 to 650 °C in rev-vdW-DF2; 525 to 550 °C in r²SCAN+rVV10; 500 to 525 °C in optB88-vdW; 325 to 350 and 625 to 650 °C in RPBE. That rate is an upper bound, and the pressure can be several powers of ten off, so any etching, onset or end of growth there is unsure. At 400 °C in r²SCAN+rVV10 the cycles don't settle, but swing, and their mean is given. Such swings need the model's uniform layer, and may not be real. Up to 400 °C the film is etched as MoO3 in only some functionals (325 to 400 °C in RPBE), so that may be their error. At 325 °C that gas's vapour pressure is about 1e-17 Pa in rev-vdW-DF2, 1e-21 Pa in r²SCAN+rVV10, 1e-19 Pa in optB88-vdW and 1e-6 Pa in RPBE. In rev-vdW-DF2 at 300 to 650 °C the cycles leave over 1.5 units of adsorbed oxide on each nm². Its crowding is from DFT's layers, which from 5 or 6 units a nm² are two storeys of linked oxide, so a real face may go on oxidising. Those curves are unsure among O*, and any oxyhalides keep their footprints. Near or below the simulated amounts of O*, DFT's layers rebuild the face or react, so their saturation is unsure, and a real face may go on reacting.", "rev-vdW-DF2": 673.0, "r²SCAN+rVV10": 698.0, "optB88-vdW": 773.0}, {"member": "Mo(321)", "note": "None up to 923 K in optB88-vdW and RPBE. With shared crowding, none. The cycles already deposit from 848 K in rev-vdW-DF2 (solid MoO2) and 823 K in r²SCAN+rVV10 (solid MoO2), and only the favouring of that solid keeps this from counting. How much of it would form wasn't calculated. In the model all sites are alike, and each fragment and top has the best place that was found, so on this face every site can act as the step's edge, and the terraces have no paths of their own. MoO3 leaves as fast as its vapour pressure in the model allows at 350 °C in RPBE. That rate is an upper bound, and the pressure can be several powers of ten off, so any etching, onset or end of growth there is unsure. Up to 400 °C the film is etched as MoO3 in only some functionals (350 °C in RPBE), so that may be their error. At 350 °C that gas's vapour pressure is about 1e-16 Pa in rev-vdW-DF2, 1e-20 Pa in r²SCAN+rVV10, 1e-17 Pa in optB88-vdW and 1e-5 Pa in RPBE. Near or below the simulated amounts of O*, DFT's layers rebuild the face or react, so their saturation is unsure, and a real face may go on reacting.", "rev-vdW-DF2": 873.0, "r²SCAN+rVV10": 923.0}], "agreement": {"margin": 25.0, "all methods": {"on_each_member's_sign": {"agree": 2, "disagree": 0}, "on_each_pair's_order": {"agree": 1, "disagree": 0}}, "r²SCAN+rVV10 against rev-vdW-DF2": {"on_each_member's_sign": {"agree": 2, "disagree": 0}, "on_each_pair's_order": {"agree": 1, "disagree": 0}, "mean_difference": 37.5, "mean_absolute_difference_as_percent_of_the_mean_size": 4.9, "mean_absolute_difference_in_changes_between_members_as_percent_of_their_mean_size": 12.5}}}, {"quantity": "the width of the film's window of self-limited growth up to 400 °C, in K (25 for each temperature in it)", "methods_and_checks": ["Our own mean-field simulations of thermal ALD on one face of the film, every 25 °C from 50 to 650 °C, with rate constants from plane-wave DFT: rev-vdW-DF2's structures and vibrations, and each functional's single points. Doses are 10 Pa of the precursor for 2 s and 100 Pa of each co-reactant for 10 s. optB88-vdW is close kin to rev-vdW-DF2, and RPBE has no dispersion, which can give a molecule a false barrier to landing. The model has only the film's own surface and buries free carbon only where a quantity says so, so it can miss the decomposition that ends a real window. It assumes that by-products never return, so that an uphill cycle can run, that a dose of Si or B limits itself, and that just one layer of a compound film can react in a cycle, and mixes freely. It also assumes that H and a co-reactant's own species don't crowd the precursor's, though in DFT's layers they do. Many windows rest on that, so a note gives rev-vdW-DF2's value with shared crowding where it differs. Each cycle has its own list of steps, whose choice can change a carbon-bearing precursor's growth hundreds of times, and decide whether there is any. A full layer can jam, since a step's products need their whole size in it, which can give a false lack of growth. Growth can be very sensitive to those sizes: making one residue 7% smaller cut one cycle's a hundredfold, and giving fragments that differ only in H their own sizes, in place of one, moved some onsets by over 200 K, in several functionals alike. Growth counts as the film's where it's near its composition, the precursor doesn't go on depositing with its residues, and no one foreign solid stays favoured, with over one atom a nm² of its foreign elements on the face, through all the doses (in unlimited growth, the precursor's) of the last cycle, or of most of the last ones where they swing. One usually is after some dose, so a real film may be impure. Growth doesn't count as self-limited where a longer dose of the precursor, or of a co-reactant with Al or Zn, was found to raise the deposit steeply, to several layers. All four functionals put every checked deposition from a halide, a carbonyl or RuO4 too far uphill, by about half of its enthalpy's mean size, so a lack of growth, or etching, may be false even where they agree. This model missed our pass mark against published processes (70% of each outcome right, and temperatures within 50 K, better than guessing their median and 75% in order). So did an earlier version, whose cases guided its changes. It ran at its own doses, on flat faces, and is fitted to no case, but wasn't built blind to any. Growth counted, self-limited or not, at any temperature that the paper tried, unless one foreign solid stayed favoured. The figures are rev-vdW-DF2's. Its new cases are too few for a pass. Of 6 processes that grew the metal, it grew it in 3, but all of those are just old cases with one more dose. In 6 that grew an oxide or a nitride, it grew no metal, but nothing else either. For 7 precursors, its temperatures of decomposition were a mean 219 K from the published ones (42% of the absolute temperature; +162 K with its sign), or 120 K (23%; +40 K) if their carbon can become graphite, against 85 K for guessing their median. Many of the published ones are only upper bounds, and one is disputed. On the old cases, which are no test of the changes, it grew the metal in 19 of the 24 that did (RPBE in 4, and rev-vdW-DF2 in 2 if every adsorbate crowds every other), and wrongly in 3 of the 11 that didn't. It was off by 78 K (16%; +58 K) in 18 lowest reported temperatures of growth, against 47 K for guessing, and by 267 K (50%; +255 K) in 8 of decomposition, or 126 K (24%; +37 K) with graphite, against 86 K. Temperatures outside 50 to 650 °C count as those ends, and without graphite 9 of the 15 precursors didn't decompose below 650 °C. Most of the processes that grew the metal burn the ligands of Ru, Rh or Ir, and none confirms the model's growth from a chloride, or of a silicide or an aluminide. The model also missed our pass mark on published processes for Co, Cu, Ni, Pt, W and four nitrides, with no silicide or aluminide among them. They were listed beforehand, but the model was then changed after runs on closely related cycles, and a few weren't calculated. In rev-vdW-DF2 it grew the metal in 13 of 15 that did (7 if every adsorbate crowds every other, and 4 in RPBE), though two of those were only a Cu precursor's own decomposition. The count stayed at 13 until more of nitrogen's steps were added, which made it 14, but that came after these results had been seen, so the gain is no test. It grew the metal in just 2 of 12 more that had been set aside as poorer tests. It grew a conducting nitride in 2 of 10 that did, and only from 450 °C. Of 28 that gave an oxide, another nitride or nothing, it wrongly grew the conductor in 11 (4 with that crowding), and nothing in 14. With O₂ or O₃ as the only co-reactant, all 12 processes of Co, Cu, Ni and W really gave oxides, but it gave the metal in 7. It was off by a mean 122 K (23% of the absolute temperature; +89 K with its sign) in 11 lowest reported temperatures of growth, most of all on the nitrides, against 79 K for guessing their median. In 11 temperatures of decomposition, many only bounds and none on Cu or Ni, it was off by 264 K (51%; +264 K), or 135 K (26%; +84 K) with graphite, against 66 K. Those figures count as 650 °C the 2 that didn't grow below that, and the 7 that didn't decompose (1 with graphite)."], "members": [{"member": "Mo(110)", "note": "Near or below the simulated amounts of O*, DFT's layers rebuild the face or react, so their saturation is unsure, and a real face may go on reacting.", "rev-vdW-DF2": 0.0, "r²SCAN+rVV10": 0.0, "optB88-vdW": 0.0, "RPBE": 0.0}, {"member": "Mo(111)", "note": "With shared crowding, 0 K. At 400 °C rev-vdW-DF2 favours solid MoO2 after MoO2Br2, by 0.28 eV an atom; and MoO2 after O2, by 1.51 eV an atom. The model keeps such atoms on top, for another dose to remove, so a real film may be less pure, or that solid. MoO2 or MoO2Br or MoO3 leaves as fast as its vapour pressure in the model allows at 625 to 650 °C in rev-vdW-DF2; 525 to 550 °C in r²SCAN+rVV10; 500 to 525 °C in optB88-vdW; 325 to 350 and 625 to 650 °C in RPBE. That rate is an upper bound, and the pressure can be several powers of ten off, so any etching, onset or end of growth there is unsure. At 400 °C in r²SCAN+rVV10 the cycles don't settle, but swing, and their mean is given. Such swings need the model's uniform layer, and may not be real. Up to 400 °C the film is etched as MoO3 in only some functionals (325 to 400 °C in RPBE), so that may be their error. At 325 °C that gas's vapour pressure is about 1e-17 Pa in rev-vdW-DF2, 1e-21 Pa in r²SCAN+rVV10, 1e-19 Pa in optB88-vdW and 1e-6 Pa in RPBE. In rev-vdW-DF2 at 300 to 650 °C the cycles leave over 1.5 units of adsorbed oxide on each nm². Its crowding is from DFT's layers, which from 5 or 6 units a nm² are two storeys of linked oxide, so a real face may go on oxidising. Those curves are unsure among O*, and any oxyhalides keep their footprints. Near or below the simulated amounts of O*, DFT's layers rebuild the face or react, so their saturation is unsure, and a real face may go on reacting.", "rev-vdW-DF2": 25.0, "r²SCAN+rVV10": 0.0, "optB88-vdW": 0.0, "RPBE": 0.0}, {"member": "Mo(321)", "note": "In the model all sites are alike, and each fragment and top has the best place that was found, so on this face every site can act as the step's edge, and the terraces have no paths of their own. MoO3 leaves as fast as its vapour pressure in the model allows at 350 °C in RPBE. That rate is an upper bound, and the pressure can be several powers of ten off, so any etching, onset or end of growth there is unsure. Up to 400 °C the film is etched as MoO3 in only some functionals (350 °C in RPBE), so that may be their error. At 350 °C that gas's vapour pressure is about 1e-16 Pa in rev-vdW-DF2, 1e-20 Pa in r²SCAN+rVV10, 1e-17 Pa in optB88-vdW and 1e-5 Pa in RPBE. Near or below the simulated amounts of O*, DFT's layers rebuild the face or react, so their saturation is unsure, and a real face may go on reacting.", "rev-vdW-DF2": 0.0, "r²SCAN+rVV10": 0.0, "optB88-vdW": 0.0, "RPBE": 0.0}], "agreement": {"margin": 25.0, "all methods but RPBE": {"on_each_member's_sign": {"agree": 0, "disagree": 0, "too_close_to_tell": 3}, "on_each_pair's_order": {"agree": 0, "disagree": 0, "too_close_to_tell": 3}}, "all methods": {"on_each_member's_sign": {"agree": 0, "disagree": 0, "too_close_to_tell": 3}, "on_each_pair's_order": {"agree": 0, "disagree": 0, "too_close_to_tell": 3}}, "r²SCAN+rVV10 against rev-vdW-DF2": {"on_each_member's_sign": {"agree": 0, "disagree": 0, "too_close_to_tell": 3}, "on_each_pair's_order": {"agree": 0, "disagree": 0, "too_close_to_tell": 3}, "mean_difference": -8.33, "mean_absolute_difference_as_percent_of_the_mean_size": null, "mean_absolute_difference_in_changes_between_members_as_percent_of_their_mean_size": null}, "optB88-vdW against rev-vdW-DF2": {"on_each_member's_sign": {"agree": 0, "disagree": 0, "too_close_to_tell": 3}, "on_each_pair's_order": {"agree": 0, "disagree": 0, "too_close_to_tell": 3}, "mean_difference": -8.33, "mean_absolute_difference_as_percent_of_the_mean_size": null, "mean_absolute_difference_in_changes_between_members_as_percent_of_their_mean_size": null}, "RPBE against rev-vdW-DF2": {"on_each_member's_sign": {"agree": 0, "disagree": 0, "too_close_to_tell": 3}, "on_each_pair's_order": {"agree": 0, "disagree": 0, "too_close_to_tell": 3}, "mean_difference": -8.33, "mean_absolute_difference_as_percent_of_the_mean_size": null, "mean_absolute_difference_in_changes_between_members_as_percent_of_their_mean_size": null}}}]}